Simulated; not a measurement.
{"property": "segregation of a dopant, solute or vacancy to a planar fault", "host": "Ti", "host_structure": "hcp", "fault": "top of the slip by 1/3[-1 2 -1 0] on (1 0 -1 0)", "guest": "Ge on a site of Ti", "series": ["Guests on sites of Ti at the top of the slip by 1/3[-1 2 -1 0] on (1 0 -1 0) in hcp Ti"], "definition": "A segregation energy is that of the cell with the guest at a site, less that with it at the reference, 11.1 Å from the fault's middle. A negative one means that the fault binds the guest. The crystal has slipped by 0.35 of the vector, where its energy is highest, so a negative one lowers the barrier to slip.", "method": "r²SCAN, with plane waves and PAW, in a fixed periodic cell of 144 sites, in which the faults lie 23 Å apart and the guest 11.0 Å from its images. The learned potential PET-MAD, which knows no charge, relaxed 15 starts, with the guest or its neighbours pushed off each site. r²SCAN relaxed every atom, from each ideal site, keeping each start's symmetry, with each atomic plane's centre held sideways. The plane waves faded out smoothly about a cutoff of 360 eV, with Gaussian smearing of 0.2 eV, and energies are taken to zero width. It was relaxed on 3×3×1 k-points, and its energy is on 6×6×2. The DFT code's search for lower electronic states ran on each final structure, on the coarser mesh, and included magnetic ones. PBEsol and RPBE repeated the main sites as single points on r²SCAN's structures, at 330 and 330 eV. The structures were scaled by 0.989 for PBEsol and 1.011 for RPBE, which brings the pure host to that functional's own volume. There is no spin–orbit coupling, and no vibration or temperature. Neighbours are listed out to 3.51 Å, or to 1.22 times the nearest one's distance if that is more.", "known_errors": "These segregation energies haven't been checked against measurements. Wider or longer cells, or denser k-meshes, moved the energies of ten substitutional solutes in nonmagnetic elemental metals by 0.005 eV (5%) on average, and at most by 0.02. Larger cells weren't tried in compounds. A search with three times the starts and no symmetry changed one of 13 cases drawn at random, none of them an interstitial, by over 0.01 eV. That was Ni in TiN, by 0.06, which can leave its site in several directions. A metal's expansion is an estimate, corrected by the finer mesh's stress and a guessed stiffness, and can differ by 0.05 Å from its relaxed structure's.", "doubts": ["Some of these results are doubtful; see the notes after them."], "segregation_energy_on_the_site_nearest_the_fault's_middle_eV": {"PBEsol": 0.42, "RPBE": 0.377}, "lowest_site_near_the_fault": {"height_ang": -1.85, "segregation_energy_eV": {"PBEsol": -0.151, "RPBE": -0.224}}, "sites": [{"height_ang": -0.81, "segregation_energy_eV": {"PBEsol": 0.42, "RPBE": 0.377}, "r2SCAN": {"without_the_guest": {"neighbours_ang": "1 Ti at 2.703, 6 Ti at 2.935, 2 Ti at 2.994, 2 Ti at 3.014, 2 Ti at 3.416", "moment_muB": -0.44}, "neighbours_ang": "1 Ti at 2.739, 1 Ti at 2.804, 1 Ti at 2.840, 2 Ti at 2.866, 2 Ti at 2.910, 1 Ti at 2.929, 2 Ti at 2.949, 1 Ti at 3.057", "move_off_the_site_ang": 0.14, "moment_muB": 0.01}}, {"height_ang": -1.85, "segregation_energy_eV": {"PBEsol": -0.151, "RPBE": -0.224}, "r2SCAN": {"without_the_guest": {"neighbours_ang": "1 Ti at 2.703, 2 Ti at 2.801, 2 Ti at 2.898, 6 Ti at 2.935", "moment_muB": 0.41}, "neighbours_ang": "1 Ti at 2.671, 2 Ti at 2.751, 1 Ti at 2.846, 1 Ti at 2.869, 1 Ti at 2.879, 1 Ti at 2.890, 2 Ti at 2.896, 2 Ti at 2.917", "move_off_the_site_ang": 0.03, "moment_muB": 0.01}}, {"height_ang": -3.42, "r2SCAN": {"without_the_guest": {"neighbours_ang": "2 Ti at 2.801, 4 Ti at 2.898, 2 Ti at 2.936, 2 Ti at 2.957, 2 Ti at 2.994", "moment_muB": 0.0}, "neighbours_ang": "2 Ti at 2.770, 2 Ti at 2.824, 2 Ti at 2.834, 2 Ti at 2.870, 1 Ti at 2.880, 1 Ti at 2.888, 1 Ti at 2.911, 1 Ti at 2.994", "move_off_the_site_ang": 0.06, "moment_muB": -0.0}}, {"height_ang": -9.42, "r2SCAN": {"without_the_guest": {"neighbours_ang": "2 Ti at 2.866, 4 Ti at 2.879, 6 Ti at 2.936", "moment_muB": -0.01}, "neighbours_ang": "2 Ti at 2.815, 4 Ti at 2.827, 2 Ti at 2.875, 4 Ti at 2.890", "move_off_the_site_ang": 0.01, "moment_muB": 0.0}}, {"height_ang": 11.1, "role": "the reference", "stands_at_eV": 0.0, "r2SCAN": {"without_the_guest": {"neighbours_ang": "2 Ti at 2.866, 4 Ti at 2.876, 4 Ti at 2.936, 2 Ti at 2.943", "moment_muB": -0.0}, "neighbours_ang": "2 Ti at 2.812, 4 Ti at 2.826, 2 Ti at 2.881, 3 Ti at 2.893, 1 Ti at 2.896", "move_off_the_site_ang": 0.01, "moment_muB": 0.0}}], "clean_fault_r2SCAN": {"energy_mJ_per_m2": 294, "expansion_along_the_normal_ang": 0.18, "volume_for_each_site_ang3": 17.45}, "perfect_crystal_r2SCAN": {"space_group": "P6_3/mmc (194)", "unstrained_cell_to_which_the_indices_refer": {"a_ang": 2.936, "b_ang": 2.936, "c_ang": 4.639, "alpha": 90.0, "beta": 90.0, "gamma": 120.0}, "bulk_modulus_at_fixed_shape_and_sites_GPa": 117}, "structures_r2SCAN": {"about": "The atoms are those nearest the guest, in Å from it, with z along the fault's normal.", "cell_ang": [[5.872, -9.278, 0.0], [5.872, 9.278, 0.0], [0.44, 0.0, 23.067]], "at_a_height_of_-0.81_ang": ["Ge 0.000 0.000 0.000", "Ti 0.538 0.000 2.685", "Ti -2.797 0.000 0.186", "Ti -1.348 0.000 -2.500", "Ti 1.503 2.275 -0.884", "Ti 1.503 -2.275 -0.884", "Ti -1.360 2.364 -1.015", "Ti -1.360 -2.364 -1.015", "Ti 1.526 0.000 -2.500", "Ti -0.962 2.267 1.622", "Ti -0.962 -2.267 1.622", "Ti 3.052 0.000 0.191", "Ti 2.075 2.328 1.816", "Ti 2.075 -2.328 1.816", "Ti -2.484 0.000 2.845", "Ti 0.094 2.340 -3.476", "Ti 0.094 -2.340 -3.476", "Ti 3.499 0.000 2.816", "Ti 0.087 4.627 0.062", "Ti 0.087 -4.627 0.062", "Ti -3.893 -2.329 1.696", "Ti -3.893 2.329 1.696", "Ti 0.511 2.300 4.294", "Ti 0.511 -2.300 4.294", "Ti -4.257 -2.310 -0.942", "Ti -4.257 2.310 -0.942", "Ti -4.276 0.000 -2.492", "Ti -2.828 -2.325 -3.455", "Ti -2.828 2.325 -3.455", "Ti 0.092 0.000 -5.088"], "at_the_reference": ["Ge 0.000 0.000 0.000", "Ti 0.001 -2.288 -1.634", "Ti 0.001 2.288 -1.634", "Ti -1.423 -2.297 0.825", "Ti -1.423 2.297 0.825", "Ti 1.425 -2.297 0.825", "Ti 1.425 2.297 0.825", "Ti 1.416 0.000 2.509", "Ti -1.416 0.000 2.510", "Ti -2.891 0.000 -0.043", "Ti 2.892 0.000 -0.044", "Ti -1.476 0.000 -2.491", "Ti 1.478 0.000 -2.491", "Ti -2.985 -2.350 -1.713", "Ti -2.985 2.350 -1.713", "Ti 2.986 -2.351 -1.713", "Ti 2.986 2.351 -1.713", "Ti 0.001 -2.345 3.456", "Ti 0.001 2.345 3.456", "Ti 0.001 4.631 -0.014", "Ti 0.001 -4.631 -0.014", "Ti -1.462 -2.309 -4.210", "Ti -1.462 2.309 -4.210", "Ti 1.463 -2.309 -4.210", "Ti 1.463 2.309 -4.210", "Ti -4.386 -2.316 0.846", "Ti -4.386 2.316 0.846", "Ti 4.387 -2.315 0.845", "Ti 4.387 2.315 0.845", "Ti -2.924 -2.315 3.383"]}, "notes_on_the_results": {"doubts": ["r²SCAN gave the host's atoms moments of up to 0.66 μB, though it isn't a magnet, and magnetised the fault even without a guest. It tends to overstate metals' magnetism."]}, "run_times": ["r²SCAN relaxation of the perfect crystal, in the DFT code (2 atoms): 17 s on 8 vCPUs (AMD EPYC).", "r²SCAN single points of the perfect crystal, in the DFT code (18 atoms): 259 s on 8 vCPUs (AMD EPYC).", "r²SCAN relaxations and single points along a slip, in the DFT code, 2 runs (18 atoms): 1,032 to 3,156 s each on 16 vCPUs (AMD EPYC).", "a search of a guest's sites and forms on the learned potential PET-MAD (144 atoms): 37 s on 16 vCPUs (AMD EPYC).", "r²SCAN runs of the wide cell without a guest, in the DFT code, 2 runs (144 atoms): 95 to 595 s each on 16 vCPUs (AMD EPYC).", "r²SCAN relaxation and single point of a guest at one site, in the DFT code, 5 runs (144 atoms): 8,702 to 12,721 s each on 32 vCPUs (AMD EPYC 9755, Intel Xeon).", "PBEsol search for the perfect crystal's volume, in the DFT code (2 atoms): 5 s on 8 vCPUs (AMD EPYC).", "PBEsol single points on r²SCAN's structures, in the DFT code, 3 runs (144 atoms): 1,032 to 1,287 s each on 16 vCPUs (AMD EPYC 9755, Intel Xeon 6975P-C).", "RPBE search for the perfect crystal's volume, in the DFT code (2 atoms): 7 s on 8 vCPUs (AMD EPYC).", "RPBE single points on r²SCAN's structures, in the DFT code, 3 runs (144 atoms): 1,357 to 1,680 s each on 16 vCPUs (AMD EPYC 9755, Intel Xeon 6975P-C)."]}